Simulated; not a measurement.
{"formula": "FrSnP", "space_group": "P6_3mc", "property": "orbital make-up of the electronic states", "method": {"name": "r²SCAN+rVV10, with Löwdin's projections of the states", "program": "our DFT code", "known_error": "In our tests on 61 crystals, our DFT code and VASP agreed within 0.05 eV on a centre and 1 point on a share nine times in ten, but another choice of orbitals often changes a share by 10 to 60% of itself, and typically moves a centre by 0.1 eV, or by 0.3 for an early metal's d and 0.7 for a metal's p."}, "notes": ["Our DFT code projects the states on free atoms' orbitals, made orthogonal by Löwdin's method, and our own script averages over energy, so counts and shares are approximate.", "A shell's centre is the mean energy of the middle 80% of its filled states, over all its element's atoms, and its marks are the means around their 10% and 90% points. Its count includes its share of the bonds, so a formally empty shell has one too.", "Energies are from the valence-band top, and states are counted down to −17 eV. A shell may have gaps between its marks, so its centre is a mean and needn't be a level. Weight in a distant band can pull a mark far out, and the centre too.", "The shares of the highest filled and the lowest empty state are means over any states that are degenerate with them. Those within 0.3 eV can differ, since a flatter band nearby can outweigh that state.", "These states are calculated without spin–orbit coupling, which would split Sn 5p.", "The remaining notes are on the crystal's structure and ground state.", "Nearly all the compounds of Fr from which the hull is built are copies of like elements' compounds, so a missing competing phase is likelier than usual."], "caution": "Some of these results are doubtful; see the notes after them.", "values": {"filled_shells": {"Sn 5s": {"electrons_per_atom": 1.6, "centre_eV": -6.78, "lower_mark_eV": -11.1, "upper_mark_eV": -2.0}, "Sn 5p": {"electrons_per_atom": 2.4, "centre_eV": null, "lower_mark_eV": null, "upper_mark_eV": -1.1}, "P 3p": {"electrons_per_atom": 3.9, "centre_eV": -2.84, "lower_mark_eV": -6.9, "upper_mark_eV": -1.0}}, "shares_within_0.3_eV_of_the_valence_band_top_percent": {"P 3p": 54, "Sn 5p": 18, "Sn 5s": 12, "the rest": 16}, "shares_within_0.3_eV_of_the_conduction_band_bottom_percent": {"Sn 5p": 30, "P 3p": 21, "Sn 5s": 5, "the rest": 43}, "shares_of_the_highest_filled_state_percent": {"P 3p": 56, "Sn 5s": 19, "Sn 5p": 11, "the rest": 14}, "shares_of_the_lowest_empty_state_percent": {"Sn 5p": 33, "P 3p": 9, "Sn 5s": 4, "the rest": 54}}, "structure": {"cell": {"a": 4.092, "c": 14.123}, "sites": [["Fr", "2b", "1/3", "2/3", 0], ["Sn", "2a", 0, 0, 0.2298], ["P", "2b", "1/3", "2/3", 0.3167]], "relaxed_in": "r²SCAN+rVV10", "starting_structure": "a guess, made by putting other elements into another crystal's structure, with its cell estimated from like compounds, by learned potentials and a fit to DFT's volumes"}, "ground_state": {"method": "r²SCAN+rVV10", "program": "our DFT code", "energy_above_hull_meV_per_atom": 29, "magnetic_order": "none"}, "notes_on_the_results": {"notes": ["Part of Sn 5p lies far down, among the s bands, which pull its lower mark down to −9.9 eV, and can pull its centre too, which comes out at −3.18 eV, so neither is given as a value.", "The rest of the states lies in shells that aren't named, such as most elements' outer s, or in no orbital, as between the atoms. At the conduction-band bottom it is so large that the named shells are a poor description. Most metals' empty p shells aren't projected on, so their neighbours' counts and shares take in part of that weight.", "The remaining notes are on the crystal's structure and ground state.", "At its size, the gap in r²SCAN+rVV10 is typically 20 to 40% too narrow, by our tests, and can be under half the real one."]}, "run_times": {"this_property": ["Our DFT code, r²SCAN+rVV10 single point with density of states (6 atoms, 192 k-points, 1,024-point k-mesh for the density of states): 20 s on 16 vCPUs (Intel Xeon)."]}}